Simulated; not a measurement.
{"material": "R-3m HgIn(01-12) on R-3m BaTiF₆(01-12)", "family": "metals on semiconductors and insulators", "design": {"substrate": "BaTiF6", "film": "HgIn", "fit": 1}, "method": "One abrupt interface between two stoichiometric slabs in vacuum, at 0 K, with the film strained to the substrate. Indices are on the axes of each space group's standard setting. Each crystal was relaxed beforehand in r²SCAN+rVV10 in VASP. The learned potential PET-MAD ranked its faces and endings, and with D3 chose the arrangement, and but for magnetic metals and some other magnets set the film's thinning and inner displacements and each slab's far face, which DFT holds as they are. r²SCAN+rVV10 in our DFT code (PAW, 480 eV, dipole correction) relaxed up to 6 Å on each side of the interface, and the same atoms of each slab alone, for up to three pairs of endings. The values are those of the pair with the highest work of separation less the cost of its two cuts, which is the potential's less what the bare slabs gain in DFT. Band edges are those of the unstrained bulk crystals in HSE06, plus any spin–orbit shift from r²SCAN in VASP, lined up by the atoms' potentials in each slab's middle, and followed to the interface along any field there.", "check_against_measurements": {"summary": "The barriers were compared with published measurements on 249 pairs, whatever face was measured and with a pair's two barriers related by its measured gap, and were 0.45 eV off for electrons and 0.53 for holes (root mean square), with the largest misses on wide gaps. Their differences between two substrates under one metal beat predicting none, though for electrons only narrowly without the gaps of over 5 eV, but those between two metals on one substrate didn't: they were 0.44 eV off against 0.38, though 70% of those measured at 0.2 eV or more had the right sign. The works were compared with those of 62 pairs, mostly from liquid drops on ceramics or glass and then raised by 28% (the median by which the solid metals' calculated surface energies exceed their liquids' measured surface tensions), and were 0.76 J/m² too high on average, most of all on nitrides, SiC and diamond, and their differences were worse than predicting none (1.04 against 0.54 J/m²). The dipole is unchecked. Where two metals' barriers were calculated to differ by 0.65 eV or more, the measured difference was typically a third of that, so a ranking of metals is the calculation's, and may not hold in real contacts. The 25 electron barriers that were calculated at 0.6 eV or less, with 1.5 eV or more for holes, were 0.5 eV too low on average. About a fifth of the library was added after this comparison: most of its magnets, ordered alloys and semimetals, every crystal of over 24 atoms, and those with Pr, Nd or a noble gas. Eleven electron barriers with those metals, seven of them Cr's, were then 0.77 eV off, or 0.43 without Cr on BN, which was 2.2 eV too low. Three more were stopped unfinished.", "properties": {"electron barrier": {"bar": "missed, with an error in a change of substrate of 0.63 eV, against a bar of 0.40 and 1.31 for predicting no change", "least_change_taken_as_resolved": "0.65 eV"}, "hole barrier": {"bar": "missed, with an error in a change of substrate of 0.80 eV, against a bar of 0.40 and 1.71 for predicting no change", "least_change_taken_as_resolved": "0.8 eV"}}, "failed": {"a barrier's change between two metals on one substrate": "an error of 0.44 eV, against a bar of 0.40 and 0.38 for predicting no change", "work of separation": "an error in a change of 1.04 J/m², against a bar of 0.45 and 0.54 for predicting no change"}}, "known_limit": "Against measurements of liquid metals on crystals with a gap, this method's works of separation did worse than predicting no change. They are those of ideal, clean faces, and can be many times the measured ones, above all on diamond, SiC and nitrides.", "warnings": ["Nothing tests how far the two crystals would react in time, or whether this interface could be grown. Other faces, endings or oxygen contents can give very different values."], "caution": "Some of these results are doubtful; see the notes after them.", "substrate": {"formula": "BaTiF6", "space_group": "R-3m", "lattice_lengths_A": [7.346, 7.346, 7.177], "face": "(01-12)", "cells_in_the_ending": 1, "outer_planes_before_relaxing": "F, F₂ at 1.1 Å, BaTi at 1.7 Å, F₂ at 2.3 Å", "on_the_relaxed_bare_face": "each element's outermost atom lies at a depth of 0.0 Å for F, 1.6 Å for Ti and 1.9 Å for Ba", "hse06_gap_eV": 6.64, "r2scan_rvv10_gap_without_spin_orbit_coupling_eV": 4.98, "spin_orbit_coupling_included": true, "bare_ionisation_energy_eV": 10.26, "bare_electron_affinity_eV": 3.62}, "film": {"formula": "HgIn", "space_group": "R-3m", "lattice_lengths_A": [3.67, 3.67, 12.975], "face": "(01-12)", "cells_in_the_ending": 1, "outer_planes_before_relaxing": "HgIn, HgIn at 2.9 Å", "on_the_relaxed_bare_face": "each element's outermost atom lies at a depth of 0.0 Å for Hg and 0.4 Å for In", "note": "The lattice lengths are the unstrained crystal's, and the bare levels the strained film's.", "bare_work_function_eV": 4.03}, "fit": "2 cells of HgIn(01-12) on 1 of BaTiF₆(01-12), with [01-1-1] along [01-1-1], in 35.8 Å² and 68 atoms; the film is strained by +1.1% and +0.1% in the plane and −0.5% along its normal", "values": {"electron_barrier_eV": 0.53, "hole_barrier_eV": 6.1, "work_of_separation_J_per_m2": 0.34, "shortest_distance_across_A": 2.43, "interface_dipole_eV": -0.12}, "standard_errors": {}, "definitions": {"electron_barrier_eV": "The substrate's conduction edge less the Fermi level.", "hole_barrier_eV": "The Fermi level less the substrate's valence edge.", "work_of_separation_J_per_m2": "The energy to part the interface into two relaxed slabs, with the film still strained.", "shortest_distance_across_A": "The shortest distance between an atom of the substrate and one of the film.", "interface_dipole_eV": "How far joining raises the film's levels against the substrate's, from where a common vacuum level puts them."}, "search": ["the learned potential PET-MAD, with D3's dispersion, relaxed 32 placings, and has a work of separation of 0.48 J/m² for this one", "BaTiF₆ ends, before relaxing and in one cell of its face, in F, F₂ at 1.1 Å, BaTi at 1.7 Å, F₂ at 2.3 Å", "HgIn ends, before relaxing and in one cell of its face, in HgIn, HgIn at 2.9 Å"], "other_endings": [], "bonding": "shortest distance across 2.43 Å (In–F, the film's atom first); contacts within 1.17 times their covalent radii and 0.7 Å of both atoms' shortest: none", "structure": {"cell_A": [[4.869, 0.0, 0.0], [0.0, 7.346, 0.0], [0.0, 0.0, 46.08]], "symbols": "F F F Ba Ti F F F F F F Ba Ti F F F F F F Ba Ti F F F F F F Ba Ti F F F F F F Ba Ti F F F F F F Ba Ti F F F Hg In Hg In Hg In Hg In Hg In Hg In Hg In Hg In Hg In Hg In", "substrate_atoms": 48, "positions_from_the_learned_potential_A": [[3.1, 0.0, 6.67], [0.16, 1.45, 7.76], [0.16, 5.89, 7.76], [1.55, 3.67, 8.58], [3.95, 0.0, 8.23], [2.72, 6.06, 8.98], [2.72, 1.28, 8.97], [3.92, 3.67, 9.78], [4.71, 0.0, 10.0], [0.95, 4.95, 10.93], [0.95, 2.39, 10.93], [2.2, 0.0, 11.41], [4.61, 3.67, 11.56], [3.41, 2.39, 12.13], [3.4, 4.96, 12.13], [4.54, 0.0, 12.94], [0.49, 3.67, 13.25], [1.63, 1.29, 14.04], [1.63, 6.05, 14.04], [2.85, 3.67, 14.66], [0.42, 0.0, 14.66], [4.08, 6.05, 15.28], [4.08, 1.29, 15.28], [0.35, 3.67, 16.06], [1.16, 0.0, 16.38], [2.3, 4.97, 17.16], [2.3, 2.38, 17.16], [3.53, 0.0, 17.78], [1.09, 3.67, 17.78], [4.75, 2.38, 18.4], [4.75, 4.97, 18.4], [1.02, 0.0, 19.19], [1.84, 3.67, 19.5], [2.95, 1.3, 20.35], [2.98, 6.08, 20.36], [4.19, 3.68, 20.88], [1.75, 0.01, 20.88], [0.57, 6.05, 21.54], [0.5, 1.26, 21.52], [1.66, 3.62, 22.43], [2.42, 0.06, 22.69], [3.63, 4.97, 23.4], [3.72, 2.42, 23.47], [4.81, 7.35, 23.84], [2.43, 3.67, 24.12], [1.43, 2.24, 24.76], [1.34, 5.06, 24.69], [3.39, 3.79, 25.75], [0.55, 2.86, 39.41], [2.98, 4.69, 39.11], [4.5, 4.66, 36.48], [2.04, 2.83, 36.4], [3.17, 2.83, 33.66], [0.74, 4.66, 33.66], [1.77, 4.72, 30.75], [4.2, 2.91, 30.88], [1.04, 2.67, 28.02], [3.48, 4.51, 27.92], [0.55, 6.53, 39.41], [2.98, 1.02, 39.11], [4.5, 0.99, 36.48], [2.04, 6.5, 36.4], [3.17, 6.5, 33.66], [0.74, 0.99, 33.66], [1.74, 1.01, 30.82], [4.21, 6.49, 30.88], [1.04, 6.38, 27.71], [3.45, 0.81, 28.25]], "relaxed_positions_A": [[3.1, 0.0, 6.67], [0.16, 1.45, 7.76], [0.16, 5.89, 7.76], [1.55, 3.67, 8.58], [3.95, 0.0, 8.23], [2.72, 6.06, 8.98], [2.72, 1.28, 8.97], [3.92, 3.67, 9.78], [4.71, 0.0, 10.0], [0.95, 4.95, 10.93], [0.95, 2.39, 10.93], [2.2, 0.0, 11.41], [4.61, 3.67, 11.56], [3.41, 2.39, 12.13], [3.4, 4.96, 12.13], [4.54, 0.0, 12.94], [0.49, 3.67, 13.25], [1.63, 1.29, 14.04], [1.63, 6.05, 14.04], [2.85, 3.67, 14.66], [0.42, 0.0, 14.66], [4.08, 6.05, 15.28], [4.08, 1.29, 15.28], [0.35, 3.67, 16.06], [1.16, 0.0, 16.38], [2.3, 4.97, 17.16], [2.3, 2.38, 17.16], [3.53, 0.0, 17.78], [1.09, 3.67, 17.78], [4.75, 2.38, 18.4], [4.75, 4.97, 18.4], [1.02, 0.0, 19.19], [1.84, 3.67, 19.5], [2.95, 1.31, 20.32], [2.99, 6.08, 20.33], [4.2, 3.68, 20.95], [1.76, 0.01, 20.9], [0.58, 6.05, 21.54], [0.51, 1.27, 21.52], [1.7, 3.62, 22.38], [2.44, 0.06, 22.69], [3.63, 4.99, 23.37], [3.73, 2.44, 23.45], [4.82, 7.37, 23.89], [2.44, 3.69, 24.11], [1.42, 2.26, 24.69], [1.32, 5.08, 24.62], [3.38, 3.8, 25.69], [0.35, 2.87, 39.27], [2.79, 4.71, 38.96], [4.31, 4.68, 36.33], [1.85, 2.85, 36.25], [2.98, 2.84, 33.51], [0.54, 4.68, 33.51], [1.83, 4.69, 30.85], [4.27, 2.86, 30.81], [0.96, 2.63, 27.85], [3.38, 4.46, 28.04], [0.35, 6.55, 39.27], [2.79, 1.04, 38.96], [4.31, 1.01, 36.33], [1.85, 6.52, 36.25], [2.98, 6.52, 33.51], [0.54, 1.01, 33.51], [1.81, 0.99, 30.84], [4.26, 6.5, 30.76], [0.97, 6.28, 27.69], [3.37, 0.82, 28.15]], "largest_force_eV_per_A": 0.032}, "notes_on_the_results": {"warnings": ["The slab of BaTiF₆ carries a field, by which its levels are put 0.21 eV lower at the interface than in its middle. The values are less sure for that."]}, "run_times": ["structure search with the learned potential PET-MAD and D3 (68 atoms): 129 s on 16 vCPUs (Intel Xeon).", "r²SCAN+rVV10 potentials and edges of a bulk crystal in our DFT code (8 atoms): 5 s on 16 vCPUs (AMD EPYC).", "HSE06 band edges of a bulk crystal in our DFT code (8 atoms): 7 s on 16 vCPUs (AMD EPYC).", "r²SCAN+rVV10 relaxation of a slab in our DFT code, 3 runs (20 to 68 atoms): 37 to 92 s each on 16 vCPUs (AMD EPYC, Intel Xeon).", "r²SCAN+rVV10 single point of a slab in our DFT code, 3 runs (20 to 68 atoms): 22 to 106 s each on 16 vCPUs (AMD EPYC)."]}